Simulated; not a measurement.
{"material": "Fd-3m MgAl₂O₄(100) on Fm-3m PbS(100)", "family": "junctions of semiconductors and insulators", "design": {"substrate": "PbS", "film": "MgAl2O4", "fit": 1}, "method": "One abrupt interface between two stoichiometric slabs in vacuum, at 0 K, with the film strained to the substrate. Indices are on the axes of each space group's standard setting. Each crystal was relaxed beforehand in r²SCAN+rVV10 in VASP. The learned potential PET-MAD ranked its faces and endings, and with D3 chose the arrangement, and but for magnetic metals and some other magnets set the film's thinning and inner displacements and each slab's far face, which DFT holds as they are. r²SCAN+rVV10 in our DFT code (PAW, 480 eV, dipole correction) relaxed up to 6 Å on each side of the interface, and the same atoms of each slab alone, for up to three pairs of endings. The values are those of the pair with the highest work of separation less the cost of its two cuts, which is the potential's less what the bare slabs gain in DFT. That pair's bare film is then compared, by its shape, with a table, made once beforehand, of the substrates that this library's calculations relaxed for the same cut of its face. Here the most like of them lies clearly above the lowest in a cell that tiles this one, of those with no more paired anions. So the film is also started from that lowest slab, strained to fit, and relaxed and run in the same way as the search's. It ends 0.83 J/m² lower, so the work of separation, the film's bare levels and the dipole are that film's. The field that carries the film's band edges to the interface in the joined cell is still fitted with the search's own film. Band edges are those of the unstrained bulk crystals in HSE06, plus any spin–orbit shift, lined up by the atoms' potentials in each slab's middle, and followed to the interface along any field there. The spin–orbit shifts of PbS are HSE06's own, on that build. They're how far the whole zone's edges move, against the mean potential, when the coupling is turned on.", "check_against_measurements": {"summary": "The valence offsets were compared with published measurements on 103 pairs, whatever face was measured, and the conduction offsets on 40, many of them derived from measured gaps. They were 0.91 and 0.93 eV off (root mean square). Half of the valence offsets were within 0.38 eV, but 19 missed by over 1 eV, and the worst by 3.9 eV. Sorted afterwards, those with a face that is said to be made neutral by a partly filled plane, or with a warning of a field, did no better than predicting no change, and those with a gap of over 6 eV were about 1.2 eV off. The work and the dipole are unchecked. About a fifth of the library was added after this comparison: most of its magnets, ordered alloys and semimetals, every crystal of over 24 atoms, and those with Pr, Nd or a noble gas.", "properties": {"valence offset": {"bar": "missed, with a mean error in a change of 0.92 eV, against a bar of 0.35 and 1.76 for predicting no change", "least_change_taken_as_resolved": "0.95 eV"}, "conduction offset": {"bar": "missed, with a mean error in a change of 0.70 eV, against a bar of 0.35 and 1.42 for predicting no change", "least_change_taken_as_resolved": "0.95 eV"}}}, "known_limit": "Our DFT code often warns that a k-mesh, which is shifted off Γ, lacks the crystal's symmetry. For 107 bulk crystals with that warning, the HSE06 gaps were within 0.1 eV of VASP's. Its effect on the slabs is untested.", "warnings": ["Nothing tests how far the two crystals would react in time, or whether this interface could be grown. Other faces, endings or oxygen contents can give very different values."], "caution": "Some of these results are doubtful; see the notes after them.", "substrate": {"formula": "PbS", "space_group": "Fm-3m", "lattice_lengths_A": [5.944, 5.944, 5.944], "face": "(100)", "cells_in_the_ending": 1, "outer_planes_before_relaxing": "PbS, PbS at 3.0 Å", "on_the_relaxed_bare_face": "each element's outermost atom lies at a depth of 0.0 Å for Pb and 0.0 Å for S", "hse06_gap_eV": 0.3, "r2scan_rvv10_gap_without_spin_orbit_coupling_eV": 0.59, "spin_orbit_coupling_included": true, "bare_ionisation_energy_eV": 4.41, "bare_electron_affinity_eV": 4.1}, "film": {"formula": "MgAl2O4", "space_group": "Fd-3m", "lattice_lengths_A": [8.062, 8.062, 8.062], "face": "(100)", "cells_in_the_ending": 1, "outer_planes_before_relaxing": "AlO₂, Mg at 1.1 Å, Al₂O₄ at 2.1 Å (the cut goes through a plane of Al₂O₄, and leaves it partly filled, with AlO₂)", "on_the_relaxed_bare_face": "each element's outermost atom lies at a depth of 0.0 Å for O, 1.0 Å for Al and 1.3 Å for Mg", "note": "The lattice lengths are the unstrained crystal's, and the bare levels the strained film's.", "hse06_gap_eV": 7.27, "r2scan_rvv10_gap_without_spin_orbit_coupling_eV": 6.22, "spin_orbit_coupling_included": false, "bare_ionisation_energy_eV": 8.86, "bare_electron_affinity_eV": 1.59}, "fit": "1 cell of MgAl₂O₄(100) on 2 of PbS(100), with [01-1] along [001], in 35.3 Å² and 95 atoms; the film is strained by +4.3% and +4.3% in the plane and −4.9% along its normal", "values": {"valence_offset_eV": null, "conduction_offset_eV": null, "work_of_separation_J_per_m2": null, "shortest_distance_across_A": null, "interface_dipole_eV": null, "alignment": null}, "standard_errors": {}, "definitions": {"valence_offset_eV": "The film's valence edge less the substrate's.", "conduction_offset_eV": "The film's conduction edge less the substrate's.", "work_of_separation_J_per_m2": "The energy to part the interface into two relaxed slabs, with the film still strained.", "shortest_distance_across_A": "The shortest distance between an atom of the substrate and one of the film.", "interface_dipole_eV": "How far joining raises the film's levels against the substrate's, from where a common vacuum level puts them."}, "search": ["PbS ends, before relaxing and in one cell of its face, in PbS, PbS at 3.0 Å", "MgAl₂O₄ ends, before relaxing and in one cell of its face, in AlO₂, Mg at 1.1 Å, Al₂O₄ at 2.1 Å (the cut goes through a plane of Al₂O₄, and leaves it partly filled, with AlO₂)"], "other_endings": [], "bonding": null, "structure": {"cell_A": [[4.203, 4.203, 0.0], [-4.203, 4.203, 0.0], [0.0, 0.0, 53.76]], "symbols": "Pb S Pb S Pb S Pb S Pb S Pb S Pb S Pb S Pb S Pb S Pb S Pb S Pb S Pb S Pb S Pb S O Al O Mg O O Al Al O O Mg O O Al Al O O Mg O O Al Al O O Mg O O Al Al O O Mg O O Al Al O O Mg O O Al Al O O Mg O O Al Al O O Mg O O Al Al O O Mg O Al O", "substrate_atoms": 32, "positions_from_the_learned_potential_A": [[-2.1, 6.31, 6.62], [0.01, 0.01, 6.67], [-4.2, 4.2, 9.44], [-2.1, 6.3, 9.4], [2.1, 2.1, 12.55], [0.0, 0.0, 12.55], [0.0, 0.0, 15.52], [2.1, 2.1, 15.52], [2.1, 2.1, 18.5], [0.0, 0.0, 18.5], [0.0, 0.0, 21.47], [-2.1, 6.3, 21.47], [2.11, 2.24, 24.37], [0.02, 8.32, 24.29], [-0.13, 1.32, 27.46], [2.17, 3.64, 27.91], [-2.1, 2.1, 6.62], [0.01, 4.21, 6.67], [0.0, 4.2, 9.44], [-2.1, 2.1, 9.4], [-2.1, 2.1, 12.55], [0.0, 4.2, 12.55], [-0.0, 4.2, 15.52], [-2.1, 2.1, 15.52], [2.1, 6.3, 18.5], [-0.0, 4.2, 18.5], [-0.0, 4.2, 21.47], [-2.1, 2.1, 21.47], [-2.11, 2.22, 24.29], [-0.02, 4.07, 24.28], [0.19, 5.4, 27.35], [-2.1, 3.94, 28.17], [-3.83, 4.54, 47.14], [-0.06, 1.79, 46.51], [-0.8, 3.32, 46.63], [-2.81, 3.37, 46.07], [1.94, 3.9, 44.93], [0.34, 2.01, 44.79], [0.03, 4.12, 44.92], [-1.96, 6.31, 44.62], [-1.88, 4.4, 44.67], [-0.02, 6.12, 44.89], [3.21, 5.03, 43.84], [-1.75, 6.14, 42.83], [-0.01, 4.27, 42.98], [0.19, 6.21, 42.91], [-1.96, 4.13, 42.86], [-2.09, 2.14, 42.85], [-3.92, 3.95, 42.82], [1.16, 3.09, 41.91], [-2.09, 3.96, 41.01], [0.3, 6.35, 41.01], [-4.05, 4.11, 40.96], [-1.95, 2.0, 40.96], [2.4, 4.25, 40.92], [0.01, 1.86, 40.92], [-0.9, 5.16, 40.0], [-1.8, 1.86, 39.09], [0.01, 0.05, 39.09], [0.15, 2.0, 39.05], [2.26, 4.11, 39.05], [2.11, 2.15, 39.0], [0.3, 3.96, 39.0], [-3.0, 3.06, 38.09], [2.11, 3.96, 37.18], [0.3, 2.15, 37.18], [0.15, 4.11, 37.13], [-1.95, 6.21, 37.13], [-1.8, 4.25, 37.08], [0.01, 6.07, 37.08], [-0.9, 0.95, 36.17], [-1.8, 6.06, 35.26], [0.01, 4.25, 35.26], [0.15, 6.21, 35.21], [-1.95, 4.11, 35.21], [-2.09, 2.15, 35.17], [-3.91, 3.96, 35.17], [1.17, 3.03, 34.24], [-2.09, 3.96, 33.33], [0.31, 6.34, 33.35], [-4.04, 4.1, 33.29], [-1.95, 2.01, 33.3], [2.41, 4.25, 33.35], [-0.01, 1.82, 33.22], [-0.83, 5.12, 32.3], [2.34, 6.01, 31.38], [4.13, 4.17, 31.43], [0.08, 2.03, 31.31], [2.18, 4.07, 31.56], [-2.03, 6.37, 31.29], [0.38, 3.86, 31.46], [1.04, 7.12, 30.35], [0.43, 1.79, 29.53], [-1.97, 6.06, 29.5], [-0.2, 6.0, 29.41]], "relaxed_positions_A": [[-2.1, 6.31, 6.62], [0.01, 0.01, 6.67], [-4.2, 4.2, 9.44], [-2.1, 6.3, 9.4], [2.1, 2.1, 12.55], [0.0, 0.0, 12.55], [0.0, 0.0, 15.52], [2.1, 2.1, 15.52], [2.1, 2.1, 18.5], [0.0, 0.0, 18.5], [0.0, 0.0, 21.47], [-2.1, 6.3, 21.47], [2.11, 2.23, 24.36], [0.01, 8.31, 24.29], [-0.12, 1.36, 27.45], [2.15, 3.71, 27.95], [-2.1, 2.1, 6.62], [0.01, 4.21, 6.67], [0.0, 4.2, 9.44], [-2.1, 2.1, 9.4], [-2.1, 2.1, 12.55], [0.0, 4.2, 12.55], [0.0, 4.2, 15.52], [-2.1, 2.1, 15.52], [2.1, 6.3, 18.5], [0.0, 4.2, 18.5], [0.0, 4.2, 21.47], [-2.1, 2.1, 21.47], [-2.1, 2.22, 24.3], [-0.01, 4.07, 24.27], [0.17, 5.45, 27.31], [-2.09, 3.94, 28.13], [-3.83, 4.53, 47.15], [-0.07, 1.79, 46.53], [-0.81, 3.31, 46.64], [-2.81, 3.36, 46.08], [1.94, 3.9, 44.94], [0.34, 2.0, 44.8], [0.03, 4.11, 44.93], [-1.96, 6.3, 44.63], [-1.89, 4.4, 44.68], [-0.02, 6.12, 44.9], [3.2, 5.03, 43.86], [-1.76, 6.14, 42.84], [-0.02, 4.27, 42.99], [0.19, 6.21, 42.92], [-1.96, 4.12, 42.88], [-2.09, 2.14, 42.86], [-3.92, 3.95, 42.83], [1.16, 3.09, 41.92], [-2.1, 3.96, 41.02], [0.3, 6.35, 41.02], [-4.05, 4.1, 40.98], [-1.95, 2.0, 40.98], [2.4, 4.24, 40.93], [0.01, 1.86, 40.93], [-0.9, 5.15, 40.02], [-1.81, 1.85, 39.11], [0.01, 0.05, 39.11], [0.15, 2.0, 39.06], [2.25, 4.1, 39.06], [2.11, 2.15, 39.01], [0.29, 3.96, 39.01], [-3.0, 3.05, 38.1], [2.11, 3.96, 37.19], [0.3, 2.14, 37.19], [0.15, 4.1, 37.14], [-1.95, 6.2, 37.14], [-1.8, 4.24, 37.1], [0.01, 6.06, 37.1], [-0.9, 0.95, 36.18], [-1.81, 6.06, 35.27], [0.01, 4.25, 35.27], [0.15, 6.2, 35.22], [-1.95, 4.1, 35.22], [-2.09, 2.15, 35.18], [-3.91, 3.96, 35.18], [1.17, 3.02, 34.26], [-2.09, 3.96, 33.33], [0.3, 6.34, 33.36], [-4.05, 4.09, 33.3], [-1.95, 2.01, 33.31], [2.4, 4.25, 33.35], [-0.01, 1.82, 33.22], [-0.83, 5.11, 32.31], [2.34, 6.02, 31.39], [4.13, 4.17, 31.44], [0.08, 2.02, 31.31], [2.18, 4.07, 31.56], [-2.03, 6.36, 31.3], [0.38, 3.86, 31.45], [1.03, 7.12, 30.34], [0.44, 1.78, 29.53], [-1.97, 6.08, 29.51], [-0.21, 6.03, 29.38]], "largest_force_eV_per_A": 0.05}, "notes_on_the_results": {"warnings": ["Spin–orbit coupling may close or invert PbS's gap, so its edges may be out by a few tenths of an eV.", "MgAl₂O₄'s bare levels, and so the dipole, are those of its partly filled plane, and may be far from a real surface's. So may the line-up, where the crystals hardly bond.", "The joined cell has rearranged, moving an atom of S in PbS by 2.0 Å, and another search could end elsewhere.", "Alone, the slab of MgAl₂O₄ has rearranged, moving an atom of O by 2.8 Å. Its bare levels are that slab's, and the work is measured against it.", "The joined cell is the search's own, and wasn't started again from the lower bare film, so it may not be the lowest. A lower one would have a higher work, and could have another line-up and dipole.", "The comparison with measurements had each search's own bare slabs and joined cell, so it doesn't test a work that is found this way.", "The comparison with measurements had no search of the whole zone, and took every spin–orbit shift from r²SCAN, so it doesn't test how the edges of PbS are found here."], "why_null": "Values of valence_offset_eV, conduction_offset_eV, work_of_separation_J_per_m2, shortest_distance_across_A, interface_dipole_eV, alignment and bonding that aren't known to be sound are left out."}, "run_times": ["structure search with the learned potential PET-MAD and D3 (95 atoms): 318 s on 16 vCPUs (AMD EPYC).", "r²SCAN+rVV10 potentials and edges of a bulk crystal in our DFT code, 2 runs (2 to 14 atoms): 4 to 5 s each on 16 vCPUs (AMD EPYC).", "HSE06 band edges of a bulk crystal in our DFT code, 2 runs (2 to 14 atoms): 8 to 11 s each on 16 vCPUs (AMD EPYC, Intel Xeon).", "r²SCAN+rVV10 relaxation of a slab in our DFT code, 3 runs (32 to 95 atoms): 20 to 282 s each on 16 vCPUs (AMD EPYC).", "r²SCAN+rVV10 single point of a slab in our DFT code, 3 runs (32 to 95 atoms): 20 to 112 s each on 16 vCPUs (AMD EPYC, Intel Xeon).", "r²SCAN+rVV10 relaxation of the film that starts from the table's slab in our DFT code (63 atoms): 377 s on 16 vCPUs (Intel Xeon).", "r²SCAN+rVV10 single point of the film that starts from the table's slab in our DFT code (63 atoms): 57 s on 16 vCPUs (Intel Xeon).", "HSE06 band edges of PbS, at listed points and over the zone, in our DFT code (2 atoms): 9 s on 16 vCPUs (AMD EPYC).", "HSE06 band edges of PbS over the zone, without and with spin–orbit coupling, each started from r²SCAN, in our DFT code (2 atoms): 54 s on 16 vCPUs (Intel Xeon).", "HSE06 band edges of MgAl₂O₄, at listed points and over the zone, in our DFT code (14 atoms): 17 s on 16 vCPUs (AMD EPYC)."]}